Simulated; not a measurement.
{"formula": "LiTl2CmCl6", "space_group": "P-1", "property": "magnetic ground state among collinear orders", "method": {"name": "r²SCAN+rVV10", "program": "dft", "known_error": "On compounds of Ce, Yb and the actinides in our tests, it told rightly whether a magnet has a net moment or is an antiferromagnet in 29 of 41, and gave moments to 30 of 43 that have no magnetic order."}, "notes": ["The moments are spins alone, and a site's is that within a sphere whose radius is about 0.4 of its atom's shortest bond.", "A label such as Cm1 counts that element's sites, in the structure's order.", "The values with spin–orbit coupling rest on a further run, with no atom moved and the spins started along c. All the others leave it out.", "Nearly all the compounds of Cm from which the hull is built are copies of like elements' compounds, so a missing competing phase is likelier than usual.", "Without spin–orbit coupling, the gap in r²SCAN+rVV10 of a halide of Tl or Pb is typically about 10% too narrow.", "With spin–orbit coupling a gap in r²SCAN+rVV10 is usually too narrow, so it needn't be nearer the real one than the gap without."], "caution": "Some of these results are doubtful; see the notes after them.", "values": {"magnetic_order": "ferrimagnetic", "kind_of_order_is_decided_in_this_method": false, "net_moment_μB_per_formula_unit": 0.0, "site_moments_μB": {"Cm1": 6.65, "Cm2": -6.65}, "with_spin_orbit": {"sizes_of_spin_moments_μB": {"Cm": 6.48}}, "without_it_on_the_same_k_points": {"sizes_of_spin_moments_μB": {"Cm": 6.65}}, "list_of_orders": [{"order": "the ground state's order (spins opposed in all of the Cm1–Cm2 pairs at 7.15 Å, none of the Cm1–Cm1 pairs at 7.26 Å and all of the Cm1–Cm2 pairs at 7.27 Å)", "energy_meV_per_magnetic_atom": -0.1}, {"order": "spins opposed in half of the Cm1–Cm2 pairs at 7.15 Å, all of the Cm1–Cm1 pairs at 7.26 Å and half of the Cm1–Cm2 pairs at 7.27 Å", "energy_meV_per_magnetic_atom": -0.1}, {"order": "spins opposed in all of the Cm1–Cm2 pairs at 7.15 Å, all of the Cm1–Cm1 pairs at 7.26 Å and none of the Cm1–Cm2 pairs at 7.27 Å", "energy_meV_per_magnetic_atom": -0.1}, {"order": "parallel spins", "energy_meV_per_magnetic_atom": 0}]}, "structure": {"cell": {"a": 7.257, "b": 7.311, "c": 10.126, "alpha": 89.71, "beta": 89.71, "gamma": 87.6}, "sites": [["Li", "1a", 0, 0, 0], ["Li", "1h", 0.5, 0.5, 0.5], ["Tl", "2i", 0.0067, 0.5017, 0.745], ["Tl", "2i", 0.4954, 0.9933, 0.238], ["Cm", "1b", 0, 0, 0.5], ["Cm", "1e", 0.5, 0.5, 0], ["Cl", "2i", 0.0553, 0.9391, 0.2416], ["Cl", "2i", 0.2208, 0.2878, 0.4974], ["Cl", "2i", 0.24, 0.7585, 0.9425], ["Cl", "2i", 0.2479, 0.2412, 0.0025], ["Cl", "2i", 0.287, 0.77, 0.5567], ["Cl", "2i", 0.4444, 0.5589, 0.2587]], "relaxed_in": "r²SCAN+rVV10", "starting_structure": "a guess, made by putting other elements into another crystal's structure, with its cell estimated from like compounds, by learned potentials and a fit to DFT's volumes"}, "ground_state": {"method": "r²SCAN+rVV10", "program": "dft", "energy_above_hull_meV_per_atom": 42}, "notes_on_the_results": {"notes": ["By their coarse meshes of k-points, the list's energies can be several meV off.", "The magnetic order is undecided, since the lowest states are too close to rank with confidence. One of them has a net moment of 7.0 μB per formula unit, and the values are for another. Its opposed Cm moments are equal, as in an antiferromagnet, and it counts as ferrimagnetic only because no symmetry relates their sites. Spins are opposed in all of the Cm1–Cm2 pairs at 7.15 Å and in none of the Cm1–Cm1 pairs at 7.26 Å. The spins lie 7.1 Å or more apart and hardly couple, so they would be paramagnetic at all but the lowest temperatures.", "This is the lowest state found from 12 collinear starts. The list's distances and energies, per Cm, are from rougher runs with fewer k-points, on the structure relaxed from parallel spins. With the full k-points, and relaxed only where that promised a gain, this state lies 0.1 meV per Cm below parallel spins. Relaxing this order promised next to no gain, so its structure is the one to which the parallel start relaxed. In the rougher runs, an opposed order at −0.1 meV per Cm has a gap in r²SCAN+rVV10 that is 0.06 eV wider than parallel spins'. The list leaves out further states, from −0.1 up."]}}